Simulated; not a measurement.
{"series": "Slip in C54 TiSi2", "what_changes": "the fault or slip", "about": "These values are gathered from the members' own records, and the series may have further members that aren't given here. A pair of members is compared in the methods that have both. The methods disagree on it if two put it in opposite orders, each by more than any stated margin, and it's otherwise too close to tell if one is within that margin. Signs are counted likewise. A percentage is null where the mean size is within the margin. Agreement between methods doesn't show that they're right.", "quantities": [{"quantity": "the highest energy on the straight path, in mJ/m²", "methods_and_checks": ["r²SCAN relaxed a member in the DFT code, with plane waves and PAW, and any other functional is a single point on that structure, scaled to its own volume but for HSE06 and TASK. The energy of slip hasn't been checked against measurements."], "members": [{"member": "slip by 1/2[0 1 -1] on (0 1 1)", "r2SCAN": 2214.0, "PBEsol": 2196.0, "RPBE": 1951.0, "LDA": 2250.0}, {"member": "slip by 1/2[1 -1 0] on (0 0 1)", "r2SCAN": 1458.0, "PBEsol": 1456.0, "RPBE": 1313.0, "LDA": 1491.0}, {"member": "slip by [0 1 0] on (0 0 1)", "r2SCAN": 2074.0, "PBEsol": 2018.0, "RPBE": 1839.0, "LDA": 2080.0}, {"member": "slip by [0 1 0] on (1 0 1)", "r2SCAN": 2646.0, "PBEsol": 2888.0, "RPBE": 2432.0, "LDA": 2992.0}], "agreement": {"margin": 5.0, "all methods": {"on_each_member's_sign": {"agree": 4, "disagree": 0}, "on_each_pair's_order": {"agree": 6, "disagree": 0}}, "PBEsol against r2SCAN": {"on_each_member's_sign": {"agree": 4, "disagree": 0}, "on_each_pair's_order": {"agree": 6, "disagree": 0}, "mean_difference": 41.5, "mean_absolute_difference_as_percent_of_the_mean_size": 3.8, "mean_absolute_difference_in_changes_between_members_as_percent_of_their_mean_size": 24.6}, "RPBE against r2SCAN": {"on_each_member's_sign": {"agree": 4, "disagree": 0}, "on_each_pair's_order": {"agree": 6, "disagree": 0}, "mean_difference": -214.0, "mean_absolute_difference_as_percent_of_the_mean_size": 10.2, "mean_absolute_difference_in_changes_between_members_as_percent_of_their_mean_size": 10.1}, "LDA against r2SCAN": {"on_each_member's_sign": {"agree": 4, "disagree": 0}, "on_each_pair's_order": {"agree": 6, "disagree": 0}, "mean_difference": 105.0, "mean_absolute_difference_as_percent_of_the_mean_size": 5.0, "mean_absolute_difference_in_changes_between_members_as_percent_of_their_mean_size": 27.6}}}]}